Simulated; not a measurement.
{"formula": "SrY7", "space_group": "Fm-3m", "property": "orbital make-up of the electronic states", "method": {"name": "r²SCAN, with Löwdin's projections of the states", "program": "our DFT code", "known_error": "In our tests on 61 crystals, our DFT code and VASP agreed within 0.05 eV on a centre and 1 point on a share nine times in ten, but another choice of orbitals often changes a share by 10 to 60% of itself, and typically moves a centre by 0.1 eV, or by 0.3 for an early metal's d and 0.7 for a metal's p."}, "notes": ["Our DFT code projects the states on free atoms' orbitals, made orthogonal by Löwdin's method, and our own script averages over energy, so counts and shares are approximate.", "The remaining notes are on the crystal's structure and ground state.", "r²SCAN can give a metal moments that are too large, or that the real one lacks, and can choose the wrong order."], "caution": "The crystal's structure or ground state is in some doubt; see the notes after the results.", "structure": {"cell": {"a": 10.458}, "sites": [["Y", "4a", 0, 0, 0], ["Y", "24d", 0, 0.25, 0.25], ["Sr", "4b", 0.5, 0.5, 0.5]], "relaxed_in": "r²SCAN", "starting_structure": "a guess, made by putting other elements into a known structure and scaling its cell"}, "values": {"filled_shells": null, "shares_at_the_fermi_level_percent": null}, "ground_state": {"method": "r²SCAN", "program": "our DFT code", "energy_above_hull_meV_per_atom": 155, "magnetic_order": "antiferromagnetic"}, "notes_on_the_results": {"notes": ["A run for this analysis departs from the ground state's: a moment differs by 0.44 μB. So one of the two isn't converged, or they are in different states. For that reason its figures, which follow, don't count as the crystal's values. Filled states per atom, of the shells that this analysis covers, with their centre, and in brackets their mean energies around the 10% and the 90% mark: Y 4d, 2.0 electrons at −0.86 eV (−1.91 to −0.15). Energies are from the Fermi level, and states are counted down to −17 eV. A shell may have gaps between its marks, and a little weight in a distant band can pull either one far out. The d shell of Y is wide enough to take in part of its neighbours' states, so its count can be too high.", "A run for this analysis departs from the ground state's: a moment differs by 0.44 μB. So one of the two isn't converged, or they are in different states. For that reason its figures, which follow, don't count as the crystal's values. States at the Fermi level, per eV and per atom of each element: Y 4d 0.797 and Sr 4d 0.476. So the states there are 81% Y 4d, 7% Sr 4d and 13% in other orbitals. The d shells of Y and Sr are wide enough to take in part of their neighbours' states, so their shares can be too high. All the states, of both spins, per eV and atom: 0.865 at the Fermi level. Below it they average 1.448 over 0.3 eV and 1.173 over 1.5 eV, and above it 1.423 and 1.526. Averaged over about 0.1 eV, the curve that gives those means has 1.395 at its own Fermi level, so the figures at the Fermi level depend much on how the states are smeared and sampled. Within 1.5 eV of the Fermi level, and averaged over about 0.1 eV, that density is highest (1.79) at +0.90 eV. It is lowest (0.87) at −1.35 eV.", "The remaining notes are on the crystal's structure and ground state.", "In its magnetic order, a distortion strains the crystal by up to 2.7%, which is averaged out in the structure that is given."]}, "run_times": {"this_property": ["Our DFT code, r²SCAN single point with density of states, 8 runs (16 atoms, 486-point k-mesh for the density of states, spin-polarised): from 6.0 min (100 k-points) to 14 min (320 k-points) on 16 vCPUs (AMD EPYC), summing to 77 min.", "Of these, the runs added for the analysis of the shells (methods run: r²SCAN) used 9.9 vCPU-hours.", "Of these, the runs added for the analysis of the Fermi level (methods run: r²SCAN) used 11 vCPU-hours.", "A calculation may also rest on runs that weren't added for it."]}}